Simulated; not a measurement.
{"property": "migration barrier, by several methods", "host": "GaAs", "host_structure": "zinc-blende", "defect": "interstitial Na", "charge": 1, "unpaired_electrons": 0, "definition": "The highest point of the lowest path that was found on which the guest can travel without end in at least one direction, counted from the defect's lowest form (a form is a relaxed local minimum), at a fixed charge and spin. As for diffusion in equilibrium, the path needn't pass through that form, though a guest that starts there has to get out of it first. The guest may take a host atom's site while that atom stays beside it (within 3.3 Å for the lowest form, unless the path has a lower one, and about 4.7 Å on the way, or 0.3 Å more in the larger cell). It leaves out the energy to form the defect, and any trapping at others. That path is r²SCAN's, for travel in all three dimensions. Only this charge was tried. It needn't be the stable one at a given Fermi level.", "in_every_method": "The structures are r²SCAN's, in fixed supercells on the host's r²SCAN lattice, and the other methods' values are at those. A method shares the doubts of those that it builds on. There is no zero-point, thermal or spin–orbit term, and the two functionals have no added dispersion term. The values are for supercells with no spin polarisation, and a state with opposite moments on two parts of the defect can be lower. A charged cell has a uniform background, and no correction, which would nearly cancel in a barrier.", "check_against_measurements": "The measured barriers were of guests and vacancies, mostly in silicon, all under 2.1 eV, and none of a halogen. RPA+ and CCSD(T) came no nearer than r²SCAN. The search can miss a lower form or path, which no later method would mend, and a measured barrier can include trapping or be along a harder direction.", "methods": [{"method": "r²SCAN", "program": "dft", "how": "Plane-wave PAW DFT, on the host's r²SCAN lattice, with the supercell fixed and all atoms free. Forms were relaxed from many starts and joined by climbing-image elastic bands, in r²SCAN at 420 eV, in 64 sites with 2×2×2 k-points. The search then went on from its low forms and hops in 216 sites with one mean-value k-point. In all it took 44 relaxations and 10 bands in r²SCAN. r²SCAN's barrier is from single points on the deciding structures, at 520 eV with 2×2×2 k-points. Those runs were made earlier, and aren't among the times below.", "known_error": "It missed 20 measured barriers in covalent semiconductors by 0.11 eV on average (at worst 0.75 too low).", "barrier_eV": 1.01}, {"method": "HSE06", "program": "dft", "how": "r²SCAN's value, plus the change from r²SCAN to HSE06 in self-consistent single points, in 64 sites at 520 eV with 2×2×2 k-points.", "known_error": "It missed 20 measured barriers in covalent semiconductors by 0.14 eV on average (at worst 0.76 too low).", "barrier_eV": 1.01}, {"method": "RPA+ on r²SCAN's orbitals", "program": "dft", "how": "r²SCAN's value, plus the change from r²SCAN to exact exchange with random-phase correlation and a local short-range correction, evaluated once on r²SCAN's orbitals. That is for the whole cell of 64 sites at 500 eV, without the cores' correlation, at the one k-point (½, ½, 0).", "known_error": "It missed 19 measured barriers in covalent semiconductors by 0.11 eV on average (at worst 0.78 too low). Another k-point moved its change by up to 0.24 eV in a test with a small gap, and by 0.03 or less in four others.", "barrier_eV": 1.01, "each_run_with_its_scf": ["36.3 minutes on 32 vCPUs, with 25 GiB", "34.2 minutes on 32 vCPUs, with 25 GiB"]}, {"method": "RPA+ on HSE06's orbitals", "program": "dft", "how": "HSE06's value, plus the change from HSE06 to exact exchange with random-phase correlation and a local short-range correction, evaluated once on HSE06's orbitals. That is for the whole cell of 64 sites at 500 eV, without the cores' correlation, at the one k-point (½, ½, 0).", "known_error": "It missed 20 measured barriers in covalent semiconductors by 0.11 eV on average (at worst 0.77 too low). Other k-points moved its change by up to 0.05 eV in five hops in Si and Ge.", "barrier_eV": 1.01, "each_run_with_its_scf": ["38.1 minutes on 32 vCPUs, with 32 GiB", "45.9 minutes on 32 vCPUs, with 32 GiB"]}, {"method": "CCSD(T) embedded in RPA+", "program": "dft", "how": "The value in RPA+ on HSE06's orbitals, plus the change when coupled cluster with singles, doubles and perturbative triples replaces it for a region around the defect, in the same cell and at the same k-point. It keeps about 8 to 11 virtual natural orbitals for each occupied one, with an MP2 correction for more. The rest of the crystal stays in RPA+.", "known_error": "It missed 20 measured barriers in covalent semiconductors by 0.11 eV on average (at worst 0.73 too low). A larger region or more virtual orbitals moved it by up to 0.03 eV in five simple closed-shell hops.", "why_null": "It wasn't run, since a region of whole shells, with all the nearest neighbours of the atoms that change, would have over about 48 occupied orbitals, the limit that was set for these machines' memory.", "barrier_eV": null}], "structures": {"about": "r²SCAN's places in the smaller cell, in Å, of the atoms near the change, at the minimum and then at the saddle, where like atoms are paired by nearness. The saddle needn't lie beside the minimum, so the arrows needn't show a single hop, and an atom's periodic image may be nearer to the guest than the place that is shown.", "unit_cell_ang": [[5.667, 0.0, 0.0], [0.0, 5.667, 0.0], [0.0, 0.0, 5.667]], "supercell_ang": [[0.0, -11.334, 0.0], [-11.334, 0.0, 0.0], [0.0, 0.0, -11.334]], "atoms": ["Na 0.00 0.00 0.00 → -0.74 -0.74 0.74", "As 0.00 -2.86 0.00 → 0.09 -2.97 -0.09", "As -2.86 0.00 0.00 → -2.97 0.09 -0.09", "As 0.00 0.00 2.86 → 0.09 0.09 2.97", "Ga 1.52 -1.52 1.52 → 1.61 -1.51 1.51", "Ga -1.52 1.52 1.52 → -1.51 1.61 1.51", "Ga -1.52 -1.52 -1.52 → -1.51 -1.51 -1.61", "Ga 1.52 1.52 -1.52 → 1.39 1.39 -1.39", "As 2.86 0.00 0.00 → 2.85 -0.02 0.01", "As 0.00 2.86 0.00 → -0.01 2.85 0.01", "As 0.00 0.00 -2.86 → -0.01 -0.02 -2.85"]}, "run_times": ["r²SCAN single point, in the DFT code, 2 runs (65 atoms): 27 to 32 s each on 16 vCPUs (AMD EPYC).", "HSE06 single point, in the DFT code, 2 runs (65 atoms): 180 to 192 s each on 16 vCPUs (AMD EPYC, Intel Xeon).", "RPA+ single point on r²SCAN's orbitals, in the DFT code, 2 runs (65 atoms): 2,056 to 2,182 s each on 32 vCPUs (AMD EPYC).", "RPA+ single point on HSE06's orbitals, in the DFT code, 2 runs (65 atoms): 2,290 to 2,757 s each on 32 vCPUs (AMD EPYC)."]}